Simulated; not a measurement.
{"series": "Single impacts of He at 25 eV on a rearranged form of amorphous Si₃N₄ with F and NH, along the normal", "what_changes": "the aim", "about": "These values are gathered from the members' own records, and the series may have further members that aren't given here. A pair of members is compared in the methods that have both. The methods disagree on it if two put it in opposite orders, each by more than any stated margin, and it's otherwise too close to tell if one is within that margin. Signs are counted likewise. A percentage is null where the mean size is within the margin. Agreement between methods doesn't show that they're right.", "quantities": [{"quantity": "the share of its energy that the projectile takes away, in %", "methods_and_checks": ["Each value is from one trajectory of a neutral atom into a slab at rest, by Born–Oppenheimer dynamics in VASP in the functional that is named. It hasn't been checked against measurements. The periodic cells are small, which can change what leaves and the damage. Such cells were tested against much larger ones with Ar, on a learned potential. Where either cell lost an atom off its top, both lost as many in about 70%. The counts of broken bonds differed by 28% of their mean. Bonds are judged by distance."], "members": [{"member": "a point 0.1 Å from the highest Si atom", "note": "In r²SCAN: The He is reflected, and keeps 11.02 eV (44.1% of its energy). Nothing else leaves within 253 fs. Once relaxed, atoms of the slab that have moved by over 1 Å: 1 F (it began 0.6 Å above the host's top). The furthest move is 3.19 Å. Bonds between its remaining atoms that are broken: 1 Si–F and 1 N–H. New ones: 1 Si–N and 1 F–H (1.00 to 1.97 Å). Still in the cell, but no longer within a bond's length of the slab: HF.", "r²SCAN": 44.1}, {"member": "point 1 of an evenly scattered sequence", "note": "In r²SCAN: The He is reflected, and keeps 13.57 eV (54.3% of its energy). Nothing else leaves within 132 fs. No bond is left broken or new.", "r²SCAN": 54.3}]}, {"quantity": "the projectile's greatest depth beneath the host's highest atom, in Å", "methods_and_checks": ["Each value is from one trajectory of a neutral atom into a slab at rest, by Born–Oppenheimer dynamics in VASP in the functional that is named. It hasn't been checked against measurements."], "members": [{"member": "a point 0.1 Å from the highest Si atom", "r²SCAN": 0.14}, {"member": "point 1 of an evenly scattered sequence", "r²SCAN": 2.05}]}, {"quantity": "the greatest kinetic energy of any of the slab's atoms, in eV", "methods_and_checks": ["Each value is from one trajectory of a neutral atom into a slab at rest, by Born–Oppenheimer dynamics in VASP in the functional that is named. It hasn't been checked against measurements."], "members": [{"member": "a point 0.1 Å from the highest Si atom", "r²SCAN": 5.81}, {"member": "point 1 of an evenly scattered sequence", "r²SCAN": 1.73}]}, {"quantity": "the potential energy at the step with the greatest force on the projectile, in eV", "methods_and_checks": ["Single points in VASP on structures from one r²SCAN trajectory for each member, counted from the slab at rest and the projectile far away. All the methods share those structures, and what an impact leaves is partly chance, so their agreement doesn't make a jump between members a trend. No such energy has been checked against a measurement."], "members": [{"member": "a point 0.1 Å from the highest Si atom", "r²SCAN": 11.72, "r²SCAN+rVV10": 11.69, "PBEsol": 11.18, "RPBE": 11.72}, {"member": "point 1 of an evenly scattered sequence", "r²SCAN": 13.86, "r²SCAN+rVV10": 13.83, "PBEsol": 13.52, "RPBE": 14.24, "HSE06": 13.75}], "agreement": {"margin": 0.2, "all methods": {"on_each_member's_sign": {"agree": 2, "disagree": 0}, "on_each_pair's_order": {"agree": 1, "disagree": 0}}, "r²SCAN+rVV10 against r²SCAN": {"on_each_member's_sign": {"agree": 2, "disagree": 0}, "on_each_pair's_order": {"agree": 1, "disagree": 0}, "mean_difference": -0.03, "mean_absolute_difference_as_percent_of_the_mean_size": 0.2, "mean_absolute_difference_in_changes_between_members_as_percent_of_their_mean_size": 0.0}, "PBEsol against r²SCAN": {"on_each_member's_sign": {"agree": 2, "disagree": 0}, "on_each_pair's_order": {"agree": 1, "disagree": 0}, "mean_difference": -0.44, "mean_absolute_difference_as_percent_of_the_mean_size": 3.4, "mean_absolute_difference_in_changes_between_members_as_percent_of_their_mean_size": 9.3}, "RPBE against r²SCAN": {"on_each_member's_sign": {"agree": 2, "disagree": 0}, "on_each_pair's_order": {"agree": 1, "disagree": 0}, "mean_difference": 0.19, "mean_absolute_difference_as_percent_of_the_mean_size": 1.5, "mean_absolute_difference_in_changes_between_members_as_percent_of_their_mean_size": 17.8}}}]}